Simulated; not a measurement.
{"material": "P2/c NiWO₄(010) on P4₁2₁2 TeO₂(101)", "family": "junctions of semiconductors and insulators", "design": {"substrate": "TeO2", "film": "NiWO4", "fit": 1}, "method": "One abrupt interface between two stoichiometric slabs in vacuum, at 0 K, with the film strained to the substrate. Indices are on the axes of each space group's standard setting. Each crystal was relaxed beforehand in r²SCAN+rVV10 in VASP. The learned potential PET-MAD ranked its faces and endings, and with D3 chose the arrangement, and but for magnetic metals and some other magnets set the film's thinning and inner displacements and each slab's far face, which DFT holds as they are. r²SCAN+rVV10 in our DFT code (PAW, 480 eV, dipole correction) relaxed up to 6 Å on each side of the interface, and the same atoms of each slab alone, for up to three pairs of endings. The values are those of the pair with the highest work of separation less the cost of its two cuts, which is the potential's less what the bare slabs gain in DFT. Band edges are those of the unstrained bulk crystals in HSE06, plus any spin–orbit shift from r²SCAN in VASP, lined up by the atoms' potentials in each slab's middle, and followed to the interface along any field there.", "check_against_measurements": {"summary": "The valence offsets were compared with published measurements on 103 pairs, whatever face was measured, and the conduction offsets on 40, many of them derived from measured gaps. They were 0.91 and 0.93 eV off (root mean square). Half of the valence offsets were within 0.38 eV, but 19 missed by over 1 eV, and the worst by 3.9 eV. Sorted afterwards, those with a face that is said to be made neutral by a partly filled plane, or with a warning of a field, did no better than predicting no change, and those with a gap of over 6 eV were about 1.2 eV off. The work and the dipole are unchecked. About a fifth of the library was added after this comparison: most of its magnets, ordered alloys and semimetals, every crystal of over 24 atoms, and those with Pr, Nd or a noble gas.", "properties": {"valence offset": {"bar": "missed, with a mean error in a change of 0.92 eV, against a bar of 0.35 and 1.76 for predicting no change", "least_change_taken_as_resolved": "0.95 eV"}, "conduction offset": {"bar": "missed, with a mean error in a change of 0.70 eV, against a bar of 0.35 and 1.42 for predicting no change", "least_change_taken_as_resolved": "0.95 eV"}}}, "warnings": ["HSE06 can miss a magnet's gap by over 1 eV. It makes those of iron(III)'s and chromium(III)'s oxides too wide, and those of manganese(II)'s compounds too narrow.", "Nothing tests how far the two crystals would react in time, or whether this interface could be grown. Other faces, endings or oxygen contents can give very different values."], "substrate": {"formula": "TeO2", "space_group": "P4_12_12", "lattice_lengths_A": [4.776, 4.776, 7.6], "face": "(101)", "cells_in_the_ending": 1, "outer_planes_before_relaxing": "TeO₂, TeO at 0.9 Å, O at 1.2 Å, TeO at 1.7 Å", "on_the_relaxed_bare_face": "each element's outermost atom lies at a depth of 0.0 Å for O and 0.1 Å for Te", "hse06_gap_eV": 4.13, "r2scan_rvv10_gap_without_spin_orbit_coupling_eV": 3.46, "spin_orbit_coupling_included": true, "bare_ionisation_energy_eV": 7.07, "bare_electron_affinity_eV": 2.94}, "film": {"formula": "NiWO4", "space_group": "P2/c", "lattice_lengths_A": [4.557, 5.634, 4.89], "face": "(010)", "cells_in_the_ending": 1, "outer_planes_before_relaxing": "Ni₂O₄, W₂ at 1.1 Å, O₄ at 1.5 Å, O₄ at 2.7 Å", "on_the_relaxed_bare_face": "each element's outermost atom lies at a depth of 0.0 Å for O, 0.4 Å for Ni and 1.1 Å for W", "note": "The lattice lengths are the unstrained crystal's, and the bare levels the strained film's.", "hse06_gap_eV": 3.89, "r2scan_rvv10_gap_without_spin_orbit_coupling_eV": 2.11, "spin_orbit_coupling_included": false, "bare_ionisation_energy_eV": 7.54, "bare_electron_affinity_eV": 3.65}, "fit": "1 cell of NiWO₄(010) on 1 of TeO₂(101), with [001] along [010], in 42.9 Å² and 156 atoms; the film is strained by −1.5% and −2.4% in the plane and +2.3% along its normal", "values": {"valence_offset_eV": 0.1, "conduction_offset_eV": -0.14, "work_of_separation_J_per_m2": 0.69, "shortest_distance_across_A": 2.12, "interface_dipole_eV": 0.57, "alignment": "between types I and II, as the two valence edges are nearly level"}, "standard_errors": {}, "definitions": {"valence_offset_eV": "The film's valence edge less the substrate's.", "conduction_offset_eV": "The film's conduction edge less the substrate's.", "work_of_separation_J_per_m2": "The energy to part the interface into two relaxed slabs, with the film still strained.", "shortest_distance_across_A": "The shortest distance between an atom of the substrate and one of the film.", "interface_dipole_eV": "How far joining raises the film's levels against the substrate's, from where a common vacuum level puts them."}, "search": ["the learned potential PET-MAD, with D3's dispersion, relaxed 32 placings, and has a work of separation of 0.69 J/m² for this one", "TeO₂ ends, before relaxing and in one cell of its face, in TeO₂, TeO at 0.9 Å, O at 1.2 Å, TeO at 1.7 Å", "NiWO₄ ends, before relaxing and in one cell of its face, in Ni₂O₄, W₂ at 1.1 Å, O₄ at 1.5 Å, O₄ at 2.7 Å", "the potential has no spin, and was given Mg in place of Ni"], "other_endings": [], "bonding": "shortest distance across 2.12 Å (Ni–O, the film's atom first); contacts within 1.17 times their covalent radii and 0.7 Å of both atoms' shortest: Ni–O 2.3 per nm² at 2.12 Å", "magnetism": ["bulk NiWO₄ is antiferromagnetic, with 1.6 µB on Ni, which came lowest from 7 collinear starts in VASP's r²SCAN before it was relaxed, by 11 meV for each magnetic atom; longer and non-collinear orders weren't tried, and the real crystal's may differ", "in our DFT code's spheres, which differ from VASP's, its magnetic atoms nearest the interface have 1.6 µB on Ni, against 1.6 µB on Ni at the bare face; inside the slab they have 1.6 µB on Ni", "NiWO₄'s cells are counted as magnetic ones, and its slab's moments needn't cancel", "NiWO₄'s edges leave out spin–orbit coupling", "with spins started as in the bulk, the joined cell has 0.0 µB, and its parts 0.0"], "moments_of_the_structures_atoms_bohr_magnetons": [0.0, 0.0, 0.0, 0.0, 0.0, -0.0, 0.0, 0.0, 0.0, -0.0, -0.0, 0.0, -0.0, -0.0, 0.0, -0.0, 0.0, -0.0, -0.0, 0.0, 0.0, 0.0, -0.0, 0.0, -0.0, 0.0, 0.0, 0.0, -0.0, 0.0, -0.0, -0.0, 0.0, -0.0, -0.0, 0.0, 0.0, 0.0, 0.0, 0.0, 0.0, 0.0, -0.0, 0.0, 0.0, 0.0, -0.0, -0.0, -0.0, -0.0, 0.0, 0.0, 0.0, 0.0, -0.0, -0.0, 0.0, -0.04, 0.02, 0.0, -0.02, 0.02, 0.02, -0.02, 1.57, -1.57, 0.0, -0.0, -0.05, 0.05, 0.05, -0.05, 0.02, -0.02, -0.02, 0.02, -0.0, 0.0, 1.63, -1.63, 0.05, -0.05, -0.05, 0.05, -0.05, 0.05, 0.05, -0.05, 1.62, -1.62, 0.0, -0.0, -0.02, 0.02, 0.02, -0.02, 0.02, -0.02, -0.02, 0.02, -0.0, 0.0, 1.62, -1.62, 0.05, -0.05, -0.05, 0.05, -0.05, 0.05, 0.05, -0.05, 1.62, -1.62, 0.0, -0.0, -0.02, 0.02, 0.02, -0.02, 0.02, -0.02, -0.02, 0.02, -0.0, 0.0, 1.61, -1.62, 0.05, -0.06, -0.05, 0.05, -0.06, 0.06, 0.05, -0.05, 1.61, -1.61, -0.0, -0.0, -0.02, 0.02, 0.02, -0.02, 0.03, -0.03, -0.04, 0.04, 0.0, -0.0, 1.59, -1.59, 0.03, -0.03, -0.02, 0.02], "structure": {"cell_A": [[4.776, 0.0, 0.0], [0.0, 8.976, 0.0], [0.0, 0.0, 56.0]], "symbols": "Te O O O Te O O Te O O O Te Te O O O Te O O Te O O O Te Te O O O Te O O Te O O O Te Te O O O Te O O Te O O O Te Te O O O Te O O Te O O O Te O O O O Ni Ni W W O O O O O O O O W W Ni Ni O O O O O O O O Ni Ni W W O O O O O O O O W W Ni Ni O O O O O O O O Ni Ni W W O O O O O O O O W W Ni Ni O O O O O O O O Ni Ni W W O O O O O O O O W W Ni Ni O O O O", "substrate_atoms": 60, "positions_from_the_learned_potential_A": [[4.73, 7.47, 6.76], [0.72, 5.41, 6.91], [3.87, 0.23, 6.66], [4.03, 2.97, 7.16], [2.68, 1.7, 7.49], [3.37, 6.71, 7.84], [1.03, 8.15, 8.25], [0.17, 4.39, 8.39], [1.56, 3.12, 8.64], [1.62, 5.57, 9.53], [3.11, 1.05, 9.23], [2.27, 7.32, 9.53], [4.69, 1.4, 10.67], [0.66, 7.74, 10.84], [4.13, 3.18, 10.89], [3.63, 5.8, 11.39], [2.5, 4.29, 11.7], [3.54, 0.51, 11.9], [1.16, 1.86, 12.32], [0.11, 7.05, 12.52], [1.23, 5.57, 12.81], [1.73, 8.14, 13.33], [3.04, 3.69, 13.4], [2.28, 0.96, 13.53], [4.67, 3.95, 14.73], [0.66, 1.22, 14.86], [4.12, 5.74, 14.93], [3.62, 8.32, 15.45], [2.5, 6.83, 15.74], [3.54, 3.05, 15.94], [1.16, 4.4, 16.36], [0.11, 0.62, 16.57], [1.23, 8.11, 16.85], [1.73, 1.71, 17.38], [3.04, 6.23, 17.44], [2.28, 3.5, 17.58], [4.67, 6.49, 18.77], [0.66, 3.76, 18.91], [4.12, 8.29, 18.97], [3.62, 1.88, 19.5], [2.5, 0.4, 19.78], [3.54, 5.59, 19.99], [1.16, 6.94, 20.41], [0.11, 3.17, 20.63], [1.25, 1.68, 20.92], [1.73, 4.28, 21.45], [3.02, 8.71, 21.47], [2.3, 6.07, 21.64], [4.72, 0.09, 22.72], [0.84, 6.39, 23.17], [4.08, 1.84, 22.87], [3.94, 4.36, 23.73], [2.57, 3.05, 23.92], [3.52, 8.17, 23.96], [1.05, 0.52, 24.38], [0.35, 5.73, 24.9], [1.6, 4.35, 25.18], [1.82, 7.03, 25.73], [2.98, 2.08, 25.48], [2.46, 8.86, 25.46], [3.3, 5.55, 49.33], [1.56, 3.38, 49.34], [3.29, 1.06, 49.33], [1.56, 7.87, 49.34], [0.04, 2.22, 48.83], [0.04, 6.71, 48.83], [2.43, 4.46, 48.22], [2.43, 8.95, 48.22], [0.95, 5.49, 47.68], [3.91, 3.45, 47.68], [0.95, 1.0, 47.68], [3.9, 7.94, 47.68], [1.53, 3.45, 46.5], [3.32, 5.49, 46.5], [1.54, 7.94, 46.5], [3.32, 1.0, 46.5], [0.04, 4.47, 46.01], [0.04, 8.96, 46.01], [2.43, 2.23, 45.15], [2.43, 6.72, 45.15], [4.07, 3.32, 44.88], [0.79, 5.62, 44.88], [4.07, 7.8, 44.88], [0.79, 1.14, 44.88], [3.21, 5.56, 43.46], [1.65, 3.38, 43.46], [3.21, 1.08, 43.46], [1.65, 7.86, 43.46], [0.04, 2.23, 43.24], [0.04, 6.71, 43.24], [2.43, 4.47, 42.28], [2.43, 8.96, 42.28], [0.88, 5.47, 41.86], [3.98, 3.47, 41.86], [0.88, 0.98, 41.86], [3.98, 7.96, 41.86], [1.59, 3.47, 40.63], [3.27, 5.47, 40.63], [1.59, 7.96, 40.63], [3.27, 0.98, 40.63], [0.04, 4.47, 40.21], [0.04, 8.96, 40.21], [2.43, 2.23, 39.26], [2.43, 6.72, 39.26], [4.04, 3.37, 39.03], [0.82, 5.57, 39.03], [4.04, 7.86, 39.03], [0.82, 1.08, 39.03], [3.21, 5.56, 37.7], [1.65, 3.38, 37.7], [3.21, 1.08, 37.7], [1.65, 7.86, 37.7], [0.04, 2.23, 37.48], [0.04, 6.71, 37.48], [2.43, 4.47, 36.52], [2.43, 8.96, 36.52], [0.88, 5.47, 36.1], [3.98, 3.47, 36.1], [0.88, 0.98, 36.1], [3.98, 7.96, 36.1], [1.59, 3.47, 34.87], [3.27, 5.47, 34.87], [1.59, 7.96, 34.87], [3.27, 0.98, 34.87], [0.04, 4.47, 34.45], [0.04, 8.96, 34.45], [2.43, 2.23, 33.49], [2.43, 6.72, 33.49], [4.04, 3.37, 33.27], [0.82, 5.57, 33.27], [4.04, 7.86, 33.27], [0.82, 1.08, 33.27], [3.18, 5.63, 31.87], [1.69, 3.3, 31.85], [3.17, 1.14, 31.8], [1.69, 7.82, 31.83], [0.06, 2.21, 31.6], [0.04, 6.73, 31.6], [2.43, 4.48, 30.73], [2.42, 8.96, 30.67], [0.92, 5.47, 30.29], [3.95, 3.44, 30.29], [0.91, 0.99, 30.2], [3.94, 7.96, 30.22], [1.56, 3.41, 29.04], [3.28, 5.46, 29.09], [1.55, 7.93, 29.02], [3.31, 1.0, 28.93], [0.02, 4.4, 28.63], [0.04, 8.94, 28.53], [2.42, 2.29, 27.63], [2.38, 6.64, 27.79], [4.02, 3.37, 27.45], [0.78, 5.55, 27.5], [4.02, 7.78, 27.43], [0.9, 1.0, 27.33]], "relaxed_positions_A": [[4.73, 7.47, 6.76], [0.72, 5.41, 6.91], [3.87, 0.23, 6.66], [4.03, 2.97, 7.16], [2.68, 1.7, 7.49], [3.37, 6.71, 7.84], [1.03, 8.15, 8.25], [0.17, 4.39, 8.39], [1.56, 3.12, 8.64], [1.62, 5.57, 9.53], [3.11, 1.05, 9.23], [2.27, 7.32, 9.53], [4.69, 1.4, 10.67], [0.66, 7.74, 10.84], [4.13, 3.18, 10.89], [3.63, 5.8, 11.39], [2.5, 4.29, 11.7], [3.54, 0.51, 11.9], [1.16, 1.86, 12.32], [0.11, 7.05, 12.52], [1.23, 5.57, 12.81], [1.73, 8.14, 13.33], [3.04, 3.69, 13.4], [2.28, 0.96, 13.53], [4.67, 3.95, 14.73], [0.66, 1.22, 14.86], [4.12, 5.74, 14.93], [3.62, 8.32, 15.45], [2.5, 6.83, 15.74], [3.54, 3.05, 15.94], [1.16, 4.4, 16.36], [0.11, 0.62, 16.57], [1.23, 8.11, 16.85], [1.73, 1.71, 17.38], [3.04, 6.23, 17.44], [2.28, 3.5, 17.58], [4.67, 6.49, 18.77], [0.66, 3.76, 18.91], [4.12, 8.29, 18.97], [3.62, 1.88, 19.5], [2.5, 0.4, 19.78], [3.54, 5.59, 19.99], [1.16, 6.94, 20.41], [0.11, 3.17, 20.63], [1.24, 1.68, 20.91], [1.72, 4.28, 21.45], [3.03, 8.72, 21.47], [2.3, 6.06, 21.63], [4.71, 0.09, 22.74], [0.83, 6.39, 23.17], [4.08, 1.84, 22.88], [3.93, 4.35, 23.73], [2.57, 3.05, 23.93], [3.52, 8.19, 23.98], [1.06, 0.52, 24.39], [0.34, 5.72, 24.88], [1.6, 4.36, 25.16], [1.8, 7.05, 25.73], [2.99, 2.08, 25.48], [2.46, 8.87, 25.48], [3.29, 5.54, 49.24], [1.55, 3.38, 49.25], [3.29, 1.06, 49.24], [1.55, 7.87, 49.25], [0.04, 2.22, 48.74], [0.04, 6.7, 48.74], [2.42, 4.46, 48.13], [2.42, 8.94, 48.13], [0.95, 5.48, 47.59], [3.9, 3.44, 47.59], [0.95, 0.99, 47.59], [3.9, 7.93, 47.59], [1.53, 3.44, 46.42], [3.32, 5.48, 46.41], [1.53, 7.93, 46.42], [3.32, 0.99, 46.41], [0.04, 4.47, 45.92], [0.04, 8.96, 45.92], [2.43, 2.22, 45.06], [2.43, 6.71, 45.06], [4.07, 3.31, 44.79], [0.79, 5.62, 44.79], [4.07, 7.8, 44.79], [0.79, 1.13, 44.79], [3.21, 5.56, 43.37], [1.65, 3.37, 43.37], [3.21, 1.07, 43.37], [1.65, 7.86, 43.37], [0.04, 2.22, 43.15], [0.04, 6.71, 43.15], [2.43, 4.46, 42.19], [2.43, 8.95, 42.19], [0.88, 5.46, 41.77], [3.98, 3.47, 41.77], [0.88, 0.98, 41.77], [3.98, 7.95, 41.77], [1.59, 3.47, 40.54], [3.27, 5.46, 40.54], [1.59, 7.95, 40.54], [3.27, 0.98, 40.54], [0.04, 4.47, 40.12], [0.04, 8.96, 40.12], [2.43, 2.22, 39.17], [2.43, 6.71, 39.17], [4.04, 3.37, 38.94], [0.82, 5.56, 38.94], [4.04, 7.86, 38.94], [0.82, 1.07, 38.94], [3.21, 5.56, 37.61], [1.65, 3.37, 37.61], [3.21, 1.07, 37.61], [1.65, 7.86, 37.61], [0.04, 2.22, 37.39], [0.04, 6.71, 37.39], [2.43, 4.46, 36.43], [2.43, 8.95, 36.43], [0.88, 5.46, 36.01], [3.98, 3.47, 36.01], [0.88, 0.98, 36.01], [3.98, 7.95, 36.01], [1.59, 3.47, 34.78], [3.27, 5.46, 34.78], [1.59, 7.95, 34.78], [3.27, 0.98, 34.78], [0.04, 4.47, 34.36], [0.04, 8.96, 34.36], [2.43, 2.22, 33.4], [2.43, 6.71, 33.4], [4.04, 3.37, 33.18], [0.82, 5.56, 33.18], [4.04, 7.86, 33.18], [0.82, 1.07, 33.18], [3.18, 5.64, 31.84], [1.68, 3.29, 31.83], [3.18, 1.14, 31.78], [1.68, 7.8, 31.8], [0.05, 2.2, 31.61], [0.04, 6.72, 31.61], [2.43, 4.47, 30.7], [2.43, 8.95, 30.64], [0.89, 5.47, 30.29], [3.96, 3.43, 30.28], [0.89, 0.98, 30.2], [3.97, 7.95, 30.22], [1.56, 3.39, 29.05], [3.27, 5.49, 29.08], [1.58, 7.91, 29.0], [3.3, 1.01, 28.93], [0.02, 4.42, 28.64], [0.05, 8.94, 28.53], [2.42, 2.28, 27.63], [2.4, 6.63, 27.72], [3.97, 3.4, 27.47], [0.83, 5.54, 27.52], [4.02, 7.76, 27.45], [0.89, 1.04, 27.37]], "largest_force_eV_per_A": 0.068}, "run_times": ["structure search with the learned potential PET-MAD and D3 (156 atoms): 531 s on 16 vCPUs (AMD EPYC).", "r²SCAN+rVV10 potentials and edges of a bulk crystal in our DFT code, 2 runs (12 to 24 atoms): 5 to 18 s each on 16 vCPUs (AMD EPYC).", "HSE06 band edges of a bulk crystal in our DFT code (12 atoms): 10 s on 16 vCPUs (AMD EPYC).", "HSE06 band edges of a bulk crystal in our DFT code (24 atoms): 15 s on 60 vCPUs (AMD EPYC).", "r²SCAN+rVV10 relaxation of a slab in our DFT code, 3 runs (60 to 156 atoms): 55 to 701 s each on 16 vCPUs (AMD EPYC).", "r²SCAN+rVV10 single point of a slab in our DFT code (156 atoms): 499 s on 60 vCPUs (AMD EPYC).", "r²SCAN+rVV10 single point of a slab in our DFT code, 2 runs (60 to 96 atoms): 34 to 169 s each on 16 vCPUs (AMD EPYC)."]}